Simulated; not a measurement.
{"series": "Adsorption of the compounds MF3 on Ir(111), with a quarter layer of O in fcc hollows (2×2)", "what_changes": "the central atom M", "about": "These values are gathered from the members' own records, and the series may have further members that aren't given here. A pair of members is compared in the methods that have both. The methods disagree on it if two put it in opposite orders, each by more than any stated margin, and it's otherwise too close to tell if one is within that margin. Signs are counted likewise. A percentage is null where the mean size is within the margin. Agreement between methods doesn't show that they're right.", "quantities": [{"quantity": "adsorption energy, in eV", "methods_and_checks": ["Plane-wave PAW DFT, with one adsorbate in a periodic slab's cell. A learned potential proposed the poses, r²SCAN+rVV10 relaxed the best, and the other functionals took its lowest structure, which they relaxed again on metals and left as it was elsewhere, so another form may be lower in them. Each value is for the lowest structure found in which the adsorbate stays whole, counted from the clean slab and the free adsorbate, and is negative for binding. A member that reacted in every start, or in effect in its lowest structure, is missing. Reactions weren't searched for and no barrier was calculated, so a member with no remark on a lower product may be only metastable too. Members can also differ in their cell, as each one's coverage shows, and unlike surfaces in their slab's thickness and in how fully they're ended."], "members": [{"member": "BF3", "note": "1.0 per nm²; B bonded to the surface's O at 1.40 Å, with 2 Ir–O bonds of the slab opened; its class is unchecked against measurements", "r²SCAN+rVV10": -0.58, "rev-vdW-DF2": -0.29, "vdW-DF2": 0.04}, {"member": "NF3", "note": "1.0 per nm²; N bonded to the surface's Ir at 2.07 Å; the search also met a lower product of a reaction, at -3.67 eV in r²SCAN+rVV10; its class is unchecked against measurements", "r²SCAN+rVV10": -0.65, "rev-vdW-DF2": -0.42, "vdW-DF2": -0.22}, {"member": "ClF3", "note": "1.0 per nm²; F bonded to the surface's Ir at 2.06 Å, with 1 Cl–F bond much stretched; the search also met a lower product of a reaction, at -7.30 eV in r²SCAN+rVV10; its class is unchecked against measurements; its own record has a doubt", "r²SCAN+rVV10": -0.95, "rev-vdW-DF2": -0.83}], "agreement": {"margin": 0.05, "all methods": {"on_each_member's_sign": {"agree": 2, "disagree": 0, "too_close_to_tell": 1}, "on_each_pair's_order": {"agree": 3, "disagree": 0}}, "rev-vdW-DF2 against r²SCAN+rVV10": {"on_each_member's_sign": {"agree": 3, "disagree": 0}, "on_each_pair's_order": {"agree": 3, "disagree": 0}, "mean_difference": 0.213, "mean_absolute_difference_as_percent_of_the_mean_size": 29.4, "mean_absolute_difference_in_changes_between_members_as_percent_of_their_mean_size": 45.9}, "vdW-DF2 against r²SCAN+rVV10": {"on_each_member's_sign": {"agree": 1, "disagree": 0, "too_close_to_tell": 1}, "on_each_pair's_order": {"agree": 1, "disagree": 0}, "mean_difference": 0.525, "mean_absolute_difference_as_percent_of_the_mean_size": 85.4, "mean_absolute_difference_in_changes_between_members_as_percent_of_their_mean_size": 271.4}}}]}